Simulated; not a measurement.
{"formula": "ScTiNi", "space_group": "Pnma", "property": "orbital make-up of the electronic states", "method": {"name": "r²SCAN, with Löwdin's projections of the states", "program": "our DFT code", "known_error": "In our tests on 61 crystals, our DFT code and VASP agreed within 0.05 eV on a centre and 1 point on a share nine times in ten, but another choice of orbitals often changes a share by 10 to 60% of itself, and typically moves a centre by 0.1 eV, or by 0.3 for an early metal's d and 0.7 for a metal's p."}, "notes": ["Our DFT code projects the states on free atoms' orbitals, made orthogonal by Löwdin's method, and our own script averages over energy, so counts and shares are approximate.", "A shell's centre is the mean energy of the middle 80% of its filled states, over all its element's atoms, and its marks are the means around their 10% and 90% points. Its count includes its share of the bonds, so a formally empty shell has one too.", "Energies are from the Fermi level, and states are counted down to −12 eV, or −17 for Sc 3d and Ti 3d. A shell may have gaps between its marks, so its centre is a mean and needn't be a level. Weight in a distant band can pull a mark far out, and the centre too.", "Densities of states are of both spins, and are converged to about 5%, except beside narrow peaks and in dips. Those at the Fermi level are averaged over about 0.1 eV, so beside a steep edge they take in its tail.", "The rest of the states lies in shells that aren't named, such as most elements' outer s, or in no orbital, as between the atoms. Most metals' empty p shells aren't projected on, so their neighbours' counts and shares take in part of that weight.", "The d shell of Sc is wide enough to take in part of the neighbours' states, so its weight in the filled states and at the Fermi level can be too high."], "caution": "The crystal's structure or ground state is in some doubt; see the notes after the results.", "values": {"filled_shells": {"Sc 3d": {"electrons_per_atom": 1.9, "centre_eV": -1.68, "lower_mark_eV": -3.4, "upper_mark_eV": -0.3}, "Ti 3d": {"electrons_per_atom": 3.0, "centre_eV": -1.65, "lower_mark_eV": -3.2, "upper_mark_eV": -0.3}, "Ni 3d": {"electrons_per_atom": 8.8, "centre_eV": -2.53, "lower_mark_eV": -3.1, "upper_mark_eV": -1.9}}, "states_at_the_fermi_level_per_eV_per_atom": 0.63, "mean_states_per_eV_per_atom_in_ranges_from_the_fermi_level": {"−1.5 to 0 eV": 0.82, "−0.3 to 0 eV": 0.71, "0 to 0.3 eV": 0.65, "0 to 1.5 eV": 1.24}, "shares_at_the_fermi_level_percent": {"Ti 3d": 38, "Sc 3d": 33, "Ni 3d": 12, "the rest": 17}, "states_at_the_fermi_level_per_eV_per_atom_of_its_element": {"Sc 3d": 0.62, "Ti 3d": 0.71, "Ni 3d": 0.23}}, "structure": {"cell": {"a": 6.275, "b": 4.335, "c": 7.378}, "sites": [["Sc", "4c", 0.0196, 0.25, 0.1786], ["Ti", "4c", 0.1429, 0.25, 0.5826], ["Ni", "4c", 0.2711, 0.25, 0.9058]], "relaxed_in": "r²SCAN", "starting_structure": "a guess, made by putting other elements into another crystal's structure, and relaxing or resizing it with learned potentials"}, "ground_state": {"method": "r²SCAN", "program": "our DFT code", "energy_above_hull_meV_per_atom": 0, "magnetic_order": "none"}, "notes_on_the_results": {"notes": ["Within 1.5 eV of the Fermi level the density of states, per eV and atom and averaged over about 0.1 eV, is highest (2.20) at +0.80 eV. Within 1.5 eV of the Fermi level it is lowest (0.42) at +0.50 eV.", "The remaining notes are on the crystal's structure and ground state.", "Learned potentials relaxed some other structures of this formula and put them higher, and DFT didn't calculate them, so one may still be lower."]}, "run_times": {"this_property": ["Our DFT code, r²SCAN single point with density of states (12 atoms, 240 k-points, 1,485-point k-mesh for the density of states): 35 s on 16 vCPUs (AMD EPYC)."]}}